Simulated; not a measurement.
{"formula": "FrLaMnSe3", "space_group": "Cmcm", "property": "magnetic ground state among collinear orders", "method": {"name": "r²SCAN+rVV10", "program": "dft", "known_error": "On insulators without a U in our tests, it told rightly whether a magnet has a net moment or is an antiferromagnet in 124 of 135, missed measured ordered moments by 0.4 μB on average, and gave an order to 9 of 22 that really have none."}, "notes": ["The moments are spins alone, and a site's is that within a sphere whose radius is about 0.4 of its atom's shortest bond.", "The values with spin–orbit coupling rest on a further run, with no atom moved and the spins started along c. All the others leave it out.", "Nearly all the compounds of Fr from which the hull is built are copies of like elements' compounds, so a missing competing phase is likelier than usual.", "Without a U, the gap in r²SCAN+rVV10 of a compound with moments on an open d shell can be several times too narrow."], "caution": "Some of these results are doubtful; see the notes after them.", "values": {"magnetic_order": "antiferromagnetic", "kind_of_order_is_decided_in_this_method": true, "net_moment_μB_per_formula_unit": 0.0, "site_moments_μB": {"Mn": [4.18, -4.18]}, "with_spin_orbit": {"sizes_of_spin_moments_μB": {"Mn": 4.18}}, "without_it_on_the_same_k_points": {"sizes_of_spin_moments_μB": {"Mn": 4.18}}, "list_of_orders": [{"order": "the ground state's order (spins opposed in all of the Mn–Mn pairs at 4.39 Å, none at 5.94 Å and half at 8.26 Å)", "energy_meV_per_magnetic_atom": -40}, {"order": "spins opposed in all of the Mn–Mn pairs at 4.39 Å, half at 5.94 Å and half at 8.26 Å", "energy_meV_per_magnetic_atom": -37}, {"order": "spins opposed in all of the Mn–Mn pairs at 4.39 Å, all at 5.94 Å and half at 8.26 Å", "energy_meV_per_magnetic_atom": -34}, {"order": "spins opposed in none of the Mn–Mn pairs at 4.39 Å, all at 5.94 Å and none at 8.26 Å", "energy_meV_per_magnetic_atom": -17.7}, {"order": "parallel spins", "energy_meV_per_magnetic_atom": 0}]}, "structure": {"cell": {"a": 4.37, "b": 15.916, "c": 11.599}, "sites": [["Fr", "4c", 0, 0.2615, 0.25], ["La", "4a", 0, 0, 0], ["Mn", "4c", 0, 0.5406, 0.25], ["Se", "4c", 0, 0.9507, 0.25], ["Se", "8f", 0, 0.379, 0.5654]], "relaxed_in": "r²SCAN+rVV10", "starting_structure": "a guess, made by putting other elements into another crystal's structure, with its cell estimated from like compounds, by learned potentials and a fit to DFT's volumes"}, "ground_state": {"method": "r²SCAN+rVV10", "program": "dft", "energy_above_hull_meV_per_atom": 18}, "notes_on_the_results": {"notes": ["By their coarse meshes of k-points, the list's energies can be several meV off.", "Spins are opposed in all of the Mn–Mn pairs at 4.37 Å and in none at 5.94 Å. The spins form alternating (110) layers, 4.2 Å apart.", "This is the lowest state found from nine collinear starts. The list's distances and energies, per Mn, are from rougher runs with fewer k-points, on the structure relaxed from parallel spins. With the two compared states relaxed and with the full k-points, this state lies 41 meV per Mn below parallel spins. The list leaves out further states, from −17.0 up."]}}